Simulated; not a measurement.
{"formula": "TlCmTe2", "space_group": "R-3m", "property": "Bader charges", "method": {"name": "r²SCAN+rVV10, with Bader's analysis of the density", "program": "our DFT code", "known_error": "In our tests on over 100 crystals, our DFT code's and VASP's mean charges of an element differed by 0.01 e in the median, and by about 0.3 e at most, in perchlorates, where our DFT code's match a calculation with all the electrons."}, "notes": ["A Bader charge is not an oxidation state: in a salt it's usually smaller, and in an alloy it also counts how the atoms share the space.", "Our own script averages the atoms' charges, and gives any maximum of the density on a bond between two like atoms of a non-metal or metalloid to those atoms.", "The values leave out spin–orbit coupling.", "The remaining notes are on the crystal's structure and ground state.", "Nearly all the compounds of Cm from which the hull is built are copies of like elements' compounds, so a missing competing phase is likelier than usual.", "Without spin–orbit coupling, a narrow gap in r²SCAN+rVV10 of a compound of Sb, Te, Hg or Tl can be too wide as well as too narrow.", "With spin–orbit coupling a gap in r²SCAN+rVV10 is usually too narrow, so it needn't be nearer the real one than the gap without.", "r²SCAN+rVV10 can choose the wrong magnetic order, or give one to a crystal that really has none."], "values": {"mean_charges_e": {"Tl": 0.49, "Cm": 1.63, "Te": -1.06}, "mean_basin_volumes_Å3": {"Tl": 32.2, "Cm": 22.3, "Te": 43.1}}, "structure": {"cell": {"a": 4.483, "c": 24.256}, "sites": [["Tl", "3a", 0, 0, 0], ["Cm", "3b", 0, 0, 0.5], ["Te", "6c", 0, 0, 0.2397]], "relaxed_in": "r²SCAN+rVV10", "starting_structure": "a guess, made by putting other elements into another crystal's structure, with its cell estimated from like compounds, by learned potentials and a fit to DFT's volumes"}, "ground_state": {"method": "r²SCAN+rVV10", "program": "our DFT code", "energy_above_hull_meV_per_atom": 0, "magnetic_order": "antiferromagnetic"}, "run_times": {"this_property": ["Our DFT code, r²SCAN+rVV10 single point with Bader charges (8 atoms, 196 k-points, spin-polarised): 37 s on 16 vCPUs (Intel Xeon)."]}}